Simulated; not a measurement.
{"property": "cleavage with guests", "host": "Cu", "host_structure": "fcc", "plane": "(1 1 1)", "guest": "Sn on Cu sites", "coverage": "6.03 per nm², which is 1 in 3 of the plane's own cells", "series": ["The cleavage of fcc Cu on (1 1 1), with guests on Cu sites, 1 in 3 cells", "The cleavage of fcc Cu on (1 1 1), with Sn on Cu sites"], "definition": "The guests lie in an ordered sheet at the cut. The work of separation is the energy to part the crystal at a cut, per unit area, and so is the sum of the two new faces' energies. The rigid one moves the two sides apart with no atom relaxed, and the traction is its slope with the opening. The relaxed work's change for each guest is the guest's energy on the new face less that in the crystal, which is the segregation energy in Rice and Wang's theory of embrittlement. A negative one weakens the crystal. The number of guests is fixed, as in a fast fracture, and every cell is neutral. The relaxed work takes them from their lowest form in the crystal to their lowest on a face, and the rigid one parts the crystal as it has relaxed around them. The rigid values are those of one cut. The cut one layer further along, or one that leaves the guests on the other half, can be weaker. Other defects of the same atoms in the crystal, such as an interstitial guest beside a vacancy, weren't searched, and may be lower. The z axis is the plane's normal, so a slab's upper face is (1 1 1).", "method": "r²SCAN in VASP 6.6.1 (a patched build), on 21 sites that are 14.4 Å thick, in a cell of 4.38 × 4.38 Å at 60°, with about 12.5 Å of vacuum once they're apart. The learned potential PET-MAD ranked the plane's cuts, of which r²SCAN's lowest was taken, and searched the clean faces for a reconstruction in this cell. It then relaxed the guest from the faces' outermost Cu sites, and from each sort of Cu site in the crystal, in 22 relaxations. r²SCAN relaxed the lowest forms, and every value and structure here is DFT's. In the crystal the plane's lattice and the cell's lean were held, and its height relaxed on the coarser mesh, so the traction at no opening isn't quite zero. The guest was given no moment of its own in its relaxations. Proposed forms in which a layer peels off, or a whole dense plane of a clean face slides onto other sites, were left out, since in a metastable crystal they begin another phase. The slab's middle, with 3 of its atoms, was held as in the crystal. The rest was relaxed on 48 k-points, and the energy is on 144 k-points, with Methfessel–Paxton smearing of 0.3 eV and, where its faces differ, a dipole correction. A relaxation had that only if the slab has a gap and its two vacuum levels differ by over 1 eV. The closed cell has the same points in the plane, and its cut was opened by lengthening its third vector, with fewer points along that as it opens, which can move the curve's tail by up to 3% of the work. All values are from plane waves to 600 eV and the PAW datasets Cu_GW and Sn_d_GW. Stresses were corrected for the basis's Pulay stress. The clean cells were run without spin. PBEsol, RPBE and r²SCAN+rVV10 repeated the key energies, and the traction at r²SCAN's peak, as single points on its structures, strained to their own lattices, but for r²SCAN+rVV10, which is on r²SCAN's. The other functionals had the starting moments of r²SCAN's magnetic states, and tried no others. Bader's charges are from critic2. Neighbours are listed out to 3.08 Å, or to 1.22 times the nearest one's distance if that is more, and gaps are those on the k-mesh. There is no spin–orbit coupling, zero-point motion or temperature.", "known_errors": "On the cases calculated so far, the main method missed its check against published measurements, most of them taken from abstracts or at second hand: against solutes' measured enthalpies of segregation to elements' surfaces, the sign was right in 63 of 69. The size was off by 85% (0.33 eV) at the median of 30, and typically 1.7 times the measured one, and the order was right in 87% of the pairs whose measurements differ by over 30%. In a few tests, a finer k-mesh, a thicker slab or single points in a second code, our DFT code, moved a guest's change in the relaxed work by about 0.01 eV, or under 1% of its cell's work. A harder search of 9 random cases moved none by over 0.01 eV. Those forms are included, but a face, or a guest on a site, may have a lower one too. The changes in the rigid work and the traction depend far more on the guest's form, and on how it lies to the cut: with N in AlN, two equally low forms give the first as 0.0 and −1.0 eV. ", "change_in_the_relaxed_work_eV_per_guest": {"r2SCAN": -1.51, "PBEsol": -1.42, "RPBE": -1.18, "r2SCAN+rVV10": -1.51}, "agreement_on_that_change": "The methods agree on the sign. They span 0.33 eV, or 23% of their mean size.", "change_in_the_relaxed_work_percent": {"r2SCAN": -46.4, "PBEsol": -42.0, "RPBE": -48.3, "r2SCAN+rVV10": -39.1}, "change_in_the_rigid_work_eV_per_guest": {"r2SCAN": -1.26, "PBEsol": -1.19, "RPBE": -0.99, "r2SCAN+rVV10": -1.27}, "change_in_the_peak_traction_percent": {"r2SCAN": -36.4, "PBEsol": -32.2, "RPBE": -34.8, "r2SCAN+rVV10": -34.0}, "agreement_on_the_traction's_change": "The methods agree on the sign. They span 4.2 percentage points, or 12% of their mean size.", "relaxed_work_of_separation_J_per_m2": {"with_guests": {"r2SCAN": 1.685, "PBEsol": 1.908, "RPBE": 1.151, "r2SCAN+rVV10": 2.27}, "clean": {"r2SCAN": 3.15, "PBEsol": 3.29, "RPBE": 2.23, "r2SCAN+rVV10": 3.73}}, "peak_traction_GPa": {"with_guests": {"r2SCAN": 14.1, "PBEsol": 16.1, "RPBE": 11.3, "r2SCAN+rVV10": 15.9}, "clean": {"r2SCAN": 22.1, "PBEsol": 23.7, "RPBE": 17.3, "r2SCAN+rVV10": 24.0}}, "cut": {"bonds_broken_in_the_cell": "9 Cu–Cu of 2.53 Å", "outermost_atoms": "3 Cu on both faces", "gap_between_its_atomic_planes_ang": 2.06}, "perfect_crystal_r2SCAN": {"space_group": "Fm-3m (225)", "conventional_cell_to_which_the_indices_refer": {"a_ang": 3.573}, "atoms": [{"element": "Cu", "neighbours_ang": "12 Cu at 2.527", "bader_charge_e": 0.0}]}, "guest_in_the_crystal_r2SCAN": {"distance_from_the_cut's_middle_ang": 1.13, "neighbours_ang": "6 Cu at 2.527, 6 Cu at 2.697", "bader_charge_e": 0.37, "expansion_along_the_normal_on_the_coarser_mesh_ang": 0.35, "that_on_the_finer_mesh_estimated_from_its_remaining_stress_ang": 0.38, "starts_on_the_coarser_mesh": [{"start": "one of the search's", "ended": "as the one given"}], "structure": {"cell_ang": [[3.79, -2.188, 0.0], [3.79, 2.188, 0.0], [-1.263, 0.729, 14.789]], "atoms_ang": ["Cu 1.244 0.740 1.198", "Cu 2.526 1.457 3.250", "Cu 3.789 2.188 5.308", "Cu 5.054 2.917 7.367", "Cu 6.316 3.646 9.426", "Cu 7.562 4.365 11.478", "Cu 3.808 0.741 1.198", "Cu 5.055 1.460 3.250", "Cu 6.316 2.188 5.309", "Cu 7.581 2.917 7.368", "Cu 8.844 3.649 9.426", "Cu 10.126 4.366 11.479", "Cu 11.370 5.106 13.733", "Cu 6.316 0.708 1.198", "Cu 7.578 1.460 3.249", "Cu 8.843 2.189 5.308", "Cu 10.107 2.917 7.368", "Cu 11.372 3.646 9.427", "Cu 12.635 4.398 11.478", "Cu 13.897 5.105 13.733", "Sn 8.844 5.106 13.733"]}}, "guest_on_a_face_r2SCAN": {"face": "upper", "height_over_the_host's_outermost_atom_ang": 0.67, "neighbours_ang": "6 Cu at 2.613, 3 Cu at 3.086", "bader_charge_e": 0.28, "work_function_eV": {"upper_face": 4.29, "lower_face": 4.85}, "starts_on_the_coarser_mesh": [{"start": "one of the search's", "ended": "as the one given"}], "structure": {"cell_ang": [[3.79, -2.188, 0.0], [3.79, 2.188, 0.0], [0.0, 0.0, 24.9]], "atoms_ang": ["Cu 1.263 0.729 6.301", "Cu 2.527 1.459 8.339", "Cu 3.791 2.188 10.388", "Cu 5.053 2.917 12.439", "Cu 6.318 3.648 14.496", "Cu 7.589 4.381 16.551", "Cu 3.790 0.729 6.298", "Cu 5.053 1.458 8.339", "Cu 6.316 2.188 10.388", "Cu 7.580 2.917 12.439", "Cu 8.843 3.645 14.496", "Cu 10.097 4.381 16.551", "Cu 11.370 5.105 18.611", "Cu 6.317 0.729 6.298", "Cu 7.579 1.459 8.339", "Cu 8.843 2.187 10.388", "Cu 10.107 2.917 12.439", "Cu 11.368 3.648 14.496", "Cu 12.633 4.365 16.551", "Cu 13.897 5.105 18.611", "Sn 8.843 5.105 19.277"]}}, "clean_slab_r2SCAN": {"work_function_eV": 4.85, "largest_move_from_the_crystal's_sites_ang": 0.03}, "rigid_opening_with_guests_r2SCAN": {"columns": ["opening_ang", "energy_J_per_m2", "traction_GPa"], "rows": ["0 | 0.0 | -0.88", "0.25 | 0.166 | 11.7", "0.45 | 0.429 | 14.0", "0.49 | 0.486 | 14.1", "0.65 | 0.705 | 13.4", "0.9 | 1.014 | 11.3", "1.4 | 1.46 | 6.48", "2.2 | 1.769 | 2.03", "apart | 1.933 | –"]}, "rigid_opening_clean_r2SCAN": {"columns": ["opening_ang", "energy_J_per_m2", "traction_GPa"], "rows": ["0 | 0.0 | -0.07", "0.25 | 0.282 | 18.6", "0.45 | 0.702 | 22.1", "0.65 | 1.141 | 21.2", "0.9 | 1.628 | 17.7", "1.4 | 2.323 | 10.6", "2.2 | 2.871 | 4.16", "apart | 3.151 | –"]}, "run_times": ["r²SCAN relaxation of the crystal, in VASP (1 atoms): 227 s on 16 vCPUs (AMD EPYC).", "a search of cuts and their faces on the learned potential PET-MAD (7 atoms): 66 s on 16 vCPUs (Intel Xeon).", "r²SCAN relaxation of a slab, in VASP (7 atoms): 104 s on 16 vCPUs (AMD EPYC).", "r²SCAN relaxation of a slab, from a shake, in VASP (7 atoms): 236 s on 16 vCPUs (AMD EPYC).", "a search of faces in a wider cell on the learned potential PET-MAD (21 atoms): 143 s on 16 vCPUs (Intel Xeon).", "r²SCAN relaxation of a slab, in VASP, 2 runs (21 atoms): 180 to 535 s each on 32 vCPUs (AMD EPYC).", "r²SCAN relaxation of a slab, from a shake, in VASP (21 atoms): 922 s on 32 vCPUs (AMD EPYC).", "a search of a guest's sites on the learned potential PET-MAD (21 atoms): 85 s on 16 vCPUs (AMD EPYC).", "r²SCAN single point of the closed cell, in VASP, 3 runs (21 atoms): 164 to 1,071 s each on 32 vCPUs (AMD EPYC, Intel Xeon).", "r²SCAN single point of a slab, in VASP, 4 runs (21 atoms): 316 to 479 s each on 32 vCPUs (AMD EPYC).", "r²SCAN single point of a partly opened cut, in VASP, 13 runs (21 atoms): 318 to 808 s each on 32 vCPUs (AMD EPYC, Intel Xeon).", "PBEsol relaxation of the crystal, in VASP (1 atoms): 38 s on 16 vCPUs (AMD EPYC).", "PBEsol single point of the closed cell, in VASP, 2 runs (21 atoms): 410 to 495 s each on 32 vCPUs (AMD EPYC, Intel Xeon).", "PBEsol single point of a slab, in VASP, 4 runs (21 atoms): 108 to 385 s each on 32 vCPUs (AMD EPYC, Intel Xeon).", "PBEsol single point of a partly opened cut, in VASP, 2 runs (21 atoms): 341 to 450 s each on 32 vCPUs (AMD EPYC, Intel Xeon).", "RPBE relaxation of the crystal, in VASP (1 atoms): 43 s on 16 vCPUs (AMD EPYC).", "RPBE single point of the closed cell, in VASP, 2 runs (21 atoms): 544 to 850 s each on 32 vCPUs (AMD EPYC).", "RPBE single point of a slab, in VASP, 4 runs (21 atoms): 114 to 489 s each on 32 vCPUs (AMD EPYC).", "RPBE single point of a partly opened cut, in VASP, 2 runs (21 atoms): 272 to 336 s each on 32 vCPUs (Intel Xeon).", "r²SCAN+rVV10 single point of the closed cell, in VASP, 2 runs (21 atoms): 555 to 913 s each on 32 vCPUs (AMD EPYC, Intel Xeon).", "r²SCAN+rVV10 single point of a slab, in VASP, 4 runs (21 atoms): 225 to 587 s each on 32 vCPUs (AMD EPYC, Intel Xeon).", "r²SCAN+rVV10 single point of a partly opened cut, in VASP, 2 runs (21 atoms): 608 to 746 s each on 32 vCPUs (AMD EPYC).", "r²SCAN relaxation of the crystal with its guest, in VASP (21 atoms): 572 s on 32 vCPUs (Intel Xeon)."]}